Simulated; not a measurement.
{"property": "nucleation of a metal on a surface: a small cluster, flat against heaped", "metal": "Mg", "atoms": 5, "substrate": "bare C54-TiSi₂(001)", "series": ["Mg clusters on bare C54-TiSi₂(001), by the number of atoms", "Clusters of 5 atoms on bare C54-TiSi₂(001), by the metal", "Clusters of 5 Mg atoms, by the substrate"], "slab": "The slab was cut from the bulk crystal, with 4 atomic layers. The lowest 2 are held at the bulk's places. Its cell has 96 atoms. This four-layer slab takes a slight (2×1) distortion, which is calculated and not a measured one. This clean face is only metastable. ", "method": "Plane-wave PAW DFT, with a dipole correction, a 3×3 k-mesh and 0.15 eV of Gaussian smearing, from which the energies are extrapolated to none. r²SCAN+rVV10 (cutoff 450 eV) chose the structures. RPBE (420 eV) and PBEsol (420 eV) relaxed those again wherever they give a value, with no wider search. All are on r²SCAN+rVV10's lattice. In the DFT code each final energy had a search for lower electronic states with collinear spins, which doesn't try every magnetic order. There is no spin–orbit, zero-point or thermal term, and no vibrations were calculated. The free atom is in each method's lowest state, which needn't be the real atom's.", "search": "The learned potentials PET-MAD-S v1.6.0 and PET-OMat-S v1.0.0 (with D3) and a third one relaxed 470 random, grown and altered starts, and any that split or came within 4.3 Å of its periodic image was dropped. r²SCAN+rVV10 at 450 eV on a 2×2 k-mesh shifted off Γ began to relax 27 of their low structures, and went on with 6, of which 3 had the full settings. A potential also chose some of the relaxations' steps, but every structure here ends on DFT's own forces (at most 0.06 eV/Å, or 0.08 in the other relaxed methods).", "definitions": "A cluster is heaped if an atom sits on top of others, or stands over 1.2 Å above one and clearly further from the slab, so an upright one counts. Any other is called flat, and can be tilted, puckered or even three-dimensional. Either may be a saddle. One under which a bond of the slab has parted counts apart, as reacted. Reactions, alloying and defects weren't searched for. But for their difference, the energies are of the lower of flat and heaped, and a positive binding is a gain.", "known_errors": "This method missed our own marks against measurements. In r²SCAN+rVV10, dimers' binding on metals had a median error of 47% (0.09 eV; always guessing the measured median gives 34%), too strong in 6 of 14, with the right sign in 10 of 11 changes over 0.1 eV. Lone atoms' binding, nearly all on metals, had a median error of 26% (0.53 eV; always guessing the measured median gives 15%), too strong in 21 of 26, with the right sign in 48 of 62 changes over 0.1 eV. Whether the flat cluster of six is the lower gave the observed wetting in 50 of 59 pairs, and wrongly said 'wets' in 9 and 'does not wet' in 0, while guessing that metals alone are wetted gets 50. No nitride, silica or passivated face was among these. A search of twice the effort from another seed, on 25 random pairs of this sort, ended over 0.1 eV lower for 8 of 129 structures and as much higher for 1 (by at most 1.2 eV, or 11% of that one's binding against free atoms). It found 6 forms that the first hadn't, and missed 3. With a denser mesh (and a metal one layer thicker) or a wider sheet, the binding per atom of 12 clusters of four against free atoms moved by at most 0.09 eV (2%). Heaped less flat moved by at most 0.11 eV (10% of its mean size), but for one case whose new search missed the lowest heap, by 2.0 eV.", "doubts": ["Some of these results are doubtful; see the notes after them."], "energies_eV": {"heaped less flat, for the whole cluster (positive if flat is lower)": {"r²SCAN+rVV10": 0.37, "RPBE": 0.24, "PBEsol": 0.42}, "binding per atom, against lone adatoms": {"r²SCAN+rVV10": 0.47, "RPBE": 0.47, "PBEsol": 0.48}, "binding of the last atom, against a lone adatom": {"r²SCAN+rVV10": 0.59, "RPBE": 0.57, "PBEsol": 0.59}, "energy per atom over the bulk metal": {"r²SCAN+rVV10": 0.1, "RPBE": 0.16, "PBEsol": 0.06}, "binding per atom, against free atoms": {"r²SCAN+rVV10": 1.71, "RPBE": 1.17, "PBEsol": 1.65}, "binding against two clusters, of 3 and 2 atoms": {"r²SCAN+rVV10": 0.74, "RPBE": 0.7, "PBEsol": 0.69}}, "agreement_on_the_sign": {"heaped less flat, for the whole cluster (positive if flat is lower)": "all 3 methods agree", "binding per atom, against lone adatoms": "all 3 methods agree"}, "reacted_over_the_lowest_intact_in_r²SCAN+rVV10_eV": -0.49, "structures_in_r²SCAN+rVV10": {"surface_cell_ang": [[12.55, 0.0], [-1.76, 12.49]], "flat": {"shape": "planar", "raised_atoms": 0, "distances_between_neighbours_ang": [2.86, 2.86, 2.92, 2.93, 2.95, 2.98, 3.68], "each_atom's_nearest_in_the_slab_ang": ["Si 2.61, Si 2.75", "Si 2.60, Si 2.91", "Si 2.61, Si 2.92, Ti 3.00", "Si 2.87, Si 2.87, Ti 3.07", "Si 2.60, Si 2.75"], "heights_over_the_clean_slab's_highest_atom_but_H_ang": [2.22, 2.32, 2.3, 2.49, 2.2], "largest_move_of_a_slab_atom_but_H_ang": 0.24, "atoms'_Hirshfeld_moments_muB": [0.0, 0.0, 0.0, 0.0, 0.0], "moment_of_the_cell_muB": 0.0, "work_function_eV": 3.62, "binding_within_the_cluster_lifted_off_and_frozen_eV": 1.11, "binding_of_that_frozen_cluster_to_the_slab_eV": 7.46, "distance_to_its_periodic_image_ang": 7.2, "atoms_from_its_middle_ang": ["Mg -2.09 1.23 -0.09", "Mg 2.06 -2.26 0.01", "Mg 0.27 3.05 0.00", "Mg 0.65 0.22 0.19", "Mg -0.89 -2.24 -0.11"], "nearest_slab_atoms_ang": ["Si -1.60 -3.40 -2.32", "Si 3.11 -1.90 -2.34", "Si 1.32 3.34 -2.38", "Si -3.39 1.90 -2.25", "Si -0.40 1.31 -2.25", "Si 0.53 -1.27 -2.26", "Ti -1.43 3.88 -2.34", "Ti 1.19 -3.94 -2.36", "Ti -2.36 -0.78 -2.37", "Ti 2.28 0.79 -2.35"]}, "heaped": {"shape": "three-dimensional", "raised_atoms": 1, "distances_between_neighbours_ang": [2.94, 2.94, 2.95, 2.95, 3.03, 3.04, 3.38, 3.38], "each_atom's_nearest_in_the_slab_ang": ["Si 2.63, Si 2.73", "Si 4.31", "Si 2.61, Si 2.73", "Si 2.61, Si 2.73", "Si 2.63, Si 2.73"], "heights_over_the_clean_slab's_highest_atom_but_H_ang": [2.23, 4.09, 2.21, 2.21, 2.23], "largest_move_of_a_slab_atom_but_H_ang": 0.23, "atoms'_Hirshfeld_moments_muB": [0.0, 0.0, 0.0, 0.0, 0.0], "moment_of_the_cell_muB": 0.0, "work_function_eV": 3.51, "binding_within_the_cluster_lifted_off_and_frozen_eV": 1.62, "binding_of_that_frozen_cluster_to_the_slab_eV": 6.57, "distance_to_its_periodic_image_ang": 8.8, "atoms_from_its_middle_ang": ["Mg -1.99 1.12 -0.37", "Mg 0.00 0.00 1.50", "Mg -0.88 -2.08 -0.39", "Mg 0.89 2.08 -0.38", "Mg 1.99 -1.12 -0.36"], "nearest_slab_atoms_ang": ["Si 1.46 3.36 -2.58", "Si -1.47 -3.37 -2.58", "Si -3.31 1.94 -2.49", "Si 3.30 -1.95 -2.49", "Si -0.45 1.22 -2.61", "Si 0.45 -1.22 -2.61", "Ti -2.37 -0.80 -2.70", "Ti 2.37 0.79 -2.70"]}, "reacted": {"shape": "planar", "distances_between_neighbours_ang": [2.89, 2.89, 2.95, 3.3, 3.46, 3.52, 3.83], "each_atom's_nearest_in_the_slab_ang": ["Si 2.57, Si 2.65, Si 2.77, Ti 2.94", "Si 2.65, Si 2.77", "Si 2.60, Si 2.82", "Si 2.63, Si 2.72, Ti 2.77, Si 2.85", "Si 2.64, Si 2.87"], "heights_over_the_clean_slab's_highest_atom_but_H_ang": [1.06, 2.32, 2.26, 2.01, 2.16], "slab_bonds_parted": {"Si–Si": 5, "Si–Ti": 2}, "largest_move_of_a_slab_atom_but_H_ang": 1.79, "atoms'_Hirshfeld_moments_muB": [0.0, 0.0, 0.0, 0.0, 0.0], "moment_of_the_cell_muB": 0.0, "work_function_eV": 3.57, "distance_to_its_periodic_image_ang": 7.2, "atoms_from_its_middle_ang": ["Mg -1.55 -2.75 -0.90", "Mg -0.65 3.17 0.35", "Mg 1.59 1.35 0.30", "Mg 1.78 -2.10 0.05", "Mg -1.18 0.34 0.20"], "nearest_slab_atoms_ang": ["Si 0.57 -3.26 -2.26", "Si 2.55 1.26 -2.12", "Si 1.92 -4.59 -0.81", "Si -2.41 -0.49 -1.98", "Si -1.11 4.33 -1.98", "Si 3.39 -1.29 -1.98", "Ti 0.66 -0.73 -2.08", "Si -0.02 1.81 -1.98", "Si -3.09 -4.81 -1.94", "Ti -4.23 -2.45 -2.07", "Ti -2.84 2.16 -1.99", "Ti 1.69 3.77 -1.97", "Ti -0.33 -5.67 -2.02", "Ti -1.56 -1.68 -4.11"]}}, "lone_adatom": {"binding_against_the_free_atom_eV": {"r²SCAN+rVV10": 1.24, "RPBE": 0.7, "PBEsol": 1.18}, "in_r²SCAN+rVV10": {"each_atom's_nearest_in_the_slab_ang": ["Si 2.68, Si 2.68"], "heights_over_the_clean_slab's_highest_atom_but_H_ang": [2.08], "largest_move_of_a_slab_atom_but_H_ang": 0.16, "bader_charge_e": 0.82, "atoms'_Hirshfeld_moments_muB": [0.1], "moment_of_the_cell_muB": 0.8, "work_function_eV": 3.72}}, "free_atom's_unpaired_electrons": {"r²SCAN+rVV10": 0.0, "RPBE": 0.0, "PBEsol": 0.0}, "bulk_metal_cohesive_energy_eV": {"r²SCAN+rVV10": 1.82, "RPBE": 1.33, "PBEsol": 1.72}, "clean_slab_in_r²SCAN+rVV10": {"work_function_eV": 3.84}, "other_runs": "Those of the lone adatom, the clean slab and the other references are in this pair's record of two atoms, and each smaller cluster's in its own.", "notes_on_the_results": {"doubts": ["With 1, 2, 3, 4 and 5 Mg a reacted structure lies lower in r²SCAN+rVV10, so the intact ones that the energies use are only metastable."]}, "run_times": ["relaxations with a learned potential, and not DFT, 5 runs (101 atoms): 1 to 33 s each on one shared H100.", "search for a cluster's structures on the learned potential PET-MAD-S v1.6.0 (101 atoms): 529 s on 8 vCPUs (AMD EPYC).", "search for a cluster's structures on the learned potential PET-OMat-S v1.0.0 (101 atoms): 283 s on 8 vCPUs (Intel Xeon).", "r²SCAN+rVV10 points of a first look at a cluster, in the DFT code, 11 runs (101 atoms): 10 to 16 s each on one H100.", "r²SCAN+rVV10 points of a first look at a cluster (first steps chosen on PET-MAD-S v1.6.0, corrected to them), in the DFT code, 6 runs (101 atoms): 19 to 22 s each on one H100.", "r²SCAN+rVV10 points of a first look at a cluster (first steps chosen on PET-OMat-S v1.0.0, corrected to them), in the DFT code, 10 runs (101 atoms): 16 to 26 s each on one H100.", "r²SCAN+rVV10 points that relax a cluster (first steps chosen on PET-MAD-S v1.6.0, corrected to them), in the DFT code (101 atoms): 23 s on one H100.", "r²SCAN+rVV10 points that relax a cluster (first steps chosen on PET-OMat-S v1.0.0, corrected to them), in the DFT code (101 atoms): 17 s on one H100.", "r²SCAN+rVV10 points that relax a cluster, in the DFT code (101 atoms): 9 s on one H100.", "r²SCAN+rVV10 points that relax a cluster, with the search for lower states (first steps chosen on PET-MAD-S v1.6.0, corrected to them), in the DFT code (101 atoms): 55 s on one H100.", "r²SCAN+rVV10 points that relax a cluster, with the search for lower states (first steps chosen on PET-OMat-S v1.0.0, corrected to them), in the DFT code (101 atoms): 61 s on one H100.", "r²SCAN+rVV10 points that relax a cluster, with the search for lower states, in the DFT code (101 atoms): 50 s on one H100.", "RPBE points that relax a cluster, with the search for lower states (first steps chosen on PET-MAD-S v1.6.0, corrected to them), in the DFT code (101 atoms): 37 s on one H100.", "PBEsol points that relax a cluster, with the search for lower states (first steps chosen on PET-MAD-S v1.6.0, corrected to them), in the DFT code (101 atoms): 32 s on one H100.", "r²SCAN+rVV10 single points of a cluster lifted off its slab, with the search for lower states, in the DFT code, 2 runs (5 atoms): 10 to 11 s each on one H100.", "RPBE points that relax a cluster, with the search for lower states (first steps chosen on PET-OMat-S v1.0.0, corrected to them), in the DFT code (101 atoms): 31 s on one H100.", "PBEsol points that relax a cluster, with the search for lower states (first steps chosen on PET-OMat-S v1.0.0, corrected to them), in the DFT code (101 atoms): 29 s on one H100."]}